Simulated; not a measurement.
{"formula": "Ra2MnZn2As2O2", "space_group": "I4/mmm", "property": "Bader charges", "method": {"name": "r²SCAN, with Bader's analysis of the density", "program": "our DFT code", "known_error": "In our tests on over 100 crystals, our DFT code's and VASP's mean charges of an element differed by 0.01 e in the median, and by about 0.3 e at most, in perchlorates, where our DFT code's match a calculation with all the electrons."}, "notes": ["A Bader charge is not an oxidation state: in a salt it's usually smaller, and in an alloy it also counts how the atoms share the space.", "Our own script averages the atoms' charges, and gives any maximum of the density on a bond between two like atoms of a non-metal or metalloid to those atoms.", "Electrons between the atoms, as in an electride, count as an atom's unless the density has a maximum there.", "The values leave out spin–orbit coupling.", "The remaining notes are on the crystal's structure and ground state.", "Nearly all the compounds of Ra from which the hull is built are copies of like elements' compounds, so a missing competing phase is likelier than usual.", "r²SCAN can give a metal moments that are too large, or that the real one lacks, and can choose the wrong order."], "caution": "The crystal's structure or ground state is in some doubt; see the notes after the results.", "structure": {"cell": {"a": 4.264, "c": 20.195}, "sites": [["Ra", "4e", 0, 0, 0.4073], ["Mn", "2a", 0, 0, 0], ["Zn", "4d", 0, 0.5, 0.25], ["As", "4e", 0, 0, 0.1786], ["O", "4c", 0, 0.5, 0]], "relaxed_in": "r²SCAN", "starting_structure": "a guess, made by putting other elements into another crystal's structure, with its cell estimated from like compounds, by learned potentials and a fit to DFT's volumes"}, "values": {"mean_charges_e": {"Ra": 1.47, "Mn": 1.36, "Zn": 0.5, "As": -1.22, "O": -1.43}, "mean_basin_volumes_Å3": {"Ra": 27.2, "Mn": 12.6, "Zn": 14.9, "As": 29.1, "O": 14.3}}, "ground_state": {"method": "r²SCAN", "program": "our DFT code", "energy_above_hull_meV_per_atom": 9, "magnetic_order": "antiferromagnetic", "kind_of_order_is_decided_in_this_method": false}, "notes_on_the_results": {"notes": ["The remaining notes are on the crystal's structure and ground state.", "The magnetic order is undecided, since the lowest states are too close to rank with confidence."]}, "run_times": {"this_property": ["Our DFT code, r²SCAN single point with Bader charges (18 atoms, 256 k-points, spin-polarised): 46 s on 16 vCPUs (Intel Xeon)."]}}